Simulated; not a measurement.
{"series": "Adsorption of ZnEt2 on hydroxylated amorphous oxides", "what_changes": "the oxide", "about": "These values are gathered from the members' own records, and the series may have further members that aren't given here. A pair of members is compared in the methods that have both. The methods disagree on it if two put it in opposite orders, each by more than any stated margin, and it's otherwise too close to tell if one is within that margin. Signs are counted likewise. A percentage is null where the mean size is within the margin. Agreement between methods doesn't show that they're right.", "quantities": [{"quantity": "adsorption energy, in eV", "methods_and_checks": ["Plane-wave PAW DFT, with one adsorbate in a periodic slab's cell. A learned potential proposed the poses, r²SCAN+rVV10 relaxed the best, and the other functionals took its lowest structure, which they relaxed again on metals and left as it was elsewhere, so another form may be lower in them. Each value is for the lowest structure found in which the adsorbate stays whole, counted from the clean slab and the free adsorbate, and is negative for binding. A member that reacted in every start, or in effect in its lowest structure, is missing. Reactions weren't searched for and no barrier was calculated, so a member with no remark on a lower product may be only metastable too. Members can also differ in their cell, as each one's coverage shows, and unlike surfaces in their slab's thickness and in how fully they're ended."], "members": [{"member": "amorphous Al₂O₃ with 7.2 OH per nm²", "note": "0.5 per nm²; Zn partly bonded to the surface's O at 2.32 Å; counted from a metastable form of the clean slab; the search also met a lower product of a reaction, at -1.45 eV in r²SCAN+rVV10; its class is unchecked against measurements", "r²SCAN+rVV10": -1.1, "rev-vdW-DF2": -0.81, "RPBE-D3": -0.97, "HSE06-D3": -1.13, "ωB97M-V": -1.12}, {"member": "amorphous InGaZnO₄ with 6.9 OH per nm²", "note": "0.4 per nm²; Zn bonded to the surface's O at 2.13 Å; counted from a metastable form of the clean slab; its class is unchecked against measurements", "r²SCAN+rVV10": -1.29, "rev-vdW-DF2": -0.91, "RPBE-D3": -1.01, "HSE06-D3": -1.25, "ωB97M-V": -1.26}, {"member": "amorphous HfO₂ with 6.7 OH per nm²", "note": "0.8 per nm²; Zn partly bonded to the surface's Hf at 3.29 Å, reaching below the outermost atoms; its class is unchecked against measurements", "r²SCAN+rVV10": -1.07, "rev-vdW-DF2": -0.75, "RPBE-D3": -0.91, "HSE06-D3": -1.16, "ωB97M-V": -1.09}, {"member": "amorphous Ta₂O₅ with 4.7 OH per nm²", "note": "0.8 per nm²; Zn bonded to the surface's O at 2.21 Å, reaching below the outermost atoms; counted from a metastable form of the clean slab; its class is unchecked against measurements", "r²SCAN+rVV10": -0.99, "rev-vdW-DF2": -0.69, "RPBE-D3": -0.88, "HSE06-D3": -1.11, "ωB97M-V": -1.0}], "agreement": {"margin": 0.05, "all methods": {"on_each_member's_sign": {"agree": 4, "disagree": 0}, "on_each_pair's_order": {"agree": 2, "disagree": 0, "too_close_to_tell": 4}}, "rev-vdW-DF2 against r²SCAN+rVV10": {"on_each_member's_sign": {"agree": 4, "disagree": 0}, "on_each_pair's_order": {"agree": 5, "disagree": 0, "too_close_to_tell": 1}, "mean_difference": 0.323, "mean_absolute_difference_as_percent_of_the_mean_size": 29.0, "mean_absolute_difference_in_changes_between_members_as_percent_of_their_mean_size": 31.2}, "RPBE-D3 against r²SCAN+rVV10": {"on_each_member's_sign": {"agree": 4, "disagree": 0}, "on_each_pair's_order": {"agree": 3, "disagree": 0, "too_close_to_tell": 3}, "mean_difference": 0.17, "mean_absolute_difference_as_percent_of_the_mean_size": 15.3, "mean_absolute_difference_in_changes_between_members_as_percent_of_their_mean_size": 58.1}, "HSE06-D3 against r²SCAN+rVV10": {"on_each_member's_sign": {"agree": 4, "disagree": 0}, "on_each_pair's_order": {"agree": 3, "disagree": 0, "too_close_to_tell": 3}, "mean_difference": -0.05, "mean_absolute_difference_as_percent_of_the_mean_size": 6.3, "mean_absolute_difference_in_changes_between_members_as_percent_of_their_mean_size": 58.1}, "ωB97M-V against r²SCAN+rVV10": {"on_each_member's_sign": {"agree": 4, "disagree": 0}, "on_each_pair's_order": {"agree": 5, "disagree": 0, "too_close_to_tell": 1}, "mean_difference": -0.005, "mean_absolute_difference_as_percent_of_the_mean_size": 1.8, "mean_absolute_difference_in_changes_between_members_as_percent_of_their_mean_size": 17.2}}}]}